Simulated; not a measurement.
{"formula": "CsLiGd2O4", "space_group": "Cmcm", "property": "band gap", "method": {"name": "HSE06, without phonons or spin–orbit coupling", "program": "dft", "known_error": "In our tests on crystals other than halides to which it gave 4 to 6 eV, HSE06 missed 14 measured band gaps by 0.4 eV on average, nearly always too narrow, and 28 edges of absorption by as much, either way."}, "notes": ["HSE06 with spin–orbit coupling isn't set up here for magnets.", "Coordinates of k are in the reciprocal axes of the conventional cell.", "The remaining notes are on the crystal's structure and ground state.", "r²SCAN can choose the wrong magnetic order, or give one to a crystal that really has none."], "structure": {"cell": {"a": 3.55, "b": 12.047, "c": 11.811}, "sites": [["Cs", "4c", 0, 0.0987, 0.25], ["Li", "4c", 0, 0.8167, 0.25], ["Gd", "8f", 0, 0.3652, 0.0577], ["O", "4a", 0, 0, 0], ["O", "4c", 0, 0.3895, 0.25], ["O", "8f", 0, 0.2466, 0.5974]], "relaxed_in": "r²SCAN", "starting_structure": "a guess, made by putting other elements into another crystal's structure, and relaxing or resizing it with learned potentials"}, "values": {"band_gap_eV": 4.91, "gap_type": "direct", "valence_top_at": "zone-boundary point k = (0, 1, 0)", "conduction_bottom_at": "zone-boundary point k = (0, 1, 0)", "least_direct_gap_eV": 4.91, "band_gap_with_spin_orbit_eV": null}, "ground_state": {"method": "r²SCAN", "program": "dft", "energy_above_hull_meV_per_atom": 0, "band_gap_eV": 3.86, "magnetic_order": "antiferromagnetic"}, "run_times": {"this_property": ["HSE06 single point with band energies (16 atoms, 24 k-points, bands at 4 k-points, spin-polarised): 35 s on 16 vCPUs (AMD EPYC)."]}}